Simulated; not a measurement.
{"title": "Diffusion of P through TiSi₂, as an interstitial", "series": ["Light impurities in TiSi₂, between the sites", "P in silicides, between the sites"], "method": "Plane-wave PAW DFT in VASP 6.6.1, in a neutral periodic cell of the ideal crystal, of fixed size, with no spin–orbit coupling. The supercells have no spin, though PBEsol tested the guest's main structures for a moment. The learned potentials PET-OMat-S 1.0 and PET-MAD-S 1.6 proposed structures and shaped the optimiser's steps, and give none of the values. r²SCAN relaxed them with quicker settings: a coarse 2×2×2 k-mesh, a smearing of 0.2 eV, a cutoff of 400 eV, and softer PAW datasets, some with fewer semicore shells. Those also gave the guest's force constants, by central differences with the host held still. Its final energies are single points at 500 eV, with the recommended or harder datasets, on a 5×5×5 mesh in the coarse mesh's density (Harris's energy), extrapolated from a smearing of 0.1 eV to none. For those each structure was given any symmetry that it had within 0.1 Å, and stretched to those datasets' lattice, which was relaxed at 800 eV. r²SCAN+rVV10, PBEsol and RPBE gave single points at those structures on the coarse mesh, stretched to each one's own lattice (for r²SCAN+rVV10 only to first order, by the pressure), and take r²SCAN's correction for the mesh and its force constants. Each relaxed its own gases and elements.", "search": "Between them the potentials found 47 forms and tried 207 paths. r²SCAN's runs on those that could matter numbered 126 for single points, 14 for relaxations and 23 for searches for saddles. Each new saddle that converged was followed down to its ends. Twenty random cases were searched again, harder and from another seed but with the same potentials. They gave no path that was over 0.02 eV (1%) lower. The guest may push out a host atom that stays near, but the crystal has no other defect. In a real film, grain boundaries are often much faster than the lattice.", "definitions": "A migration barrier is the highest saddle of the lowest path found on which the guest can travel without end in those directions, over its lowest form. Directions are on the conventional cell's three axes. The diffusivity is a lone interstitial's, from harmonic transition-state theory for each hop found, summed over the crystal's network of them. It counts only the guest's own vibrations, and leaves out the host's, tunnelling, recrossing, expansion, melting and changes of phase. The theory fails where a barrier is under a few kT, and an error of 0.1 eV is 0.75 decades at 400 °C. The activation energy and D₀ are those of the tangent to ln D against 1/kT. The permeability is the interstitials' steady flux times a film's thickness, with 1 bar of each named gas on one side and no guest on the other. It assumes a dilute solution, surfaces in equilibrium with the gases, and that no compound of the guest forms, so under a reactive gas it's only a coefficient, to be scaled down to the guest's real activity. A relaxation volume is the defect's swelling of the crystal at a fixed shape: the rise in the cell's pressure times its volume, over the bulk modulus for an even scaling of the perfect crystal. A free crystal's can differ much where the crystal is anisotropic or its atoms shift under pressure, and a small one even in sign. The strain energy is roughly what the even swelling would release, and hasn't been taken off.", "known_errors": "We found no sound measurement for this sort of guest and host, so these values are unchecked. In tests, a still finer mesh moved barriers by up to 0.04 eV (3%) in eight cases, harder datasets at 600 eV by up to 0.01 eV (1%) in six, and a self-consistent density by as much in five. The fine mesh's own correction can be 0.2 eV (about 10%), so the path that the coarse one chose may not be quite the lowest. The cell's size wasn't tested. Relaxation volumes come from the coarse mesh, and were up to 12% off for five interstitials, and probably about 20% for copper's vacancy, though one doubtful test gave 50%. A hop that seemed to lie well under the highest had only one single point, which can miss its top.", "doubts": ["Some of these results are doubtful; see the notes after them."], "host": {"name": "TiSi₂", "structure": "the C54 phase", "space_group": "Fddd (70)", "r²SCAN lattice constants, Å": [4.783, 8.236, 8.526], "r²SCAN bulk modulus, under a uniform stretch with no relaxation, GPa": 151, "supercell": "96 sites, about 12 Å or more from their images", "formation energy, eV per atom": {"r²SCAN": -0.52, "r²SCAN+rVV10": -0.55, "PBEsol": -0.67, "RPBE": -0.52}, "r²SCAN mean Bader charges, e": {"Ti": 1.23, "Si": -0.62}}, "traps": "In r²SCAN, the Si vacancy binds this guest by 4.96 eV. In r²SCAN, the Ti vacancy binds this guest by 1.93 eV. That vacancy isn't a plain one: with the guest a host atom takes another element's site. With vacancies in equilibrium, r²SCAN has at most about 10^-18 of the guests as interstitials at 400 °C. So a measured diffusivity would be that much lower, unless the guest moves faster with vacancies, which wasn't calculated. Such traps lower the effective diffusivity, but not the steady permeation by interstitials.", "values": {"migration barrier along [1 0 0], eV": {"static": {"r²SCAN": 0.45, "r²SCAN+rVV10": 0.46, "PBEsol": 0.39, "RPBE": 0.37}, "with zero-point energies": {"r²SCAN": 0.45, "r²SCAN+rVV10": 0.45, "PBEsol": 0.39, "RPBE": 0.37}}, "agreement": "r²SCAN, r²SCAN+rVV10, PBEsol and RPBE put the lowest static barrier from 0.37 to 0.46 eV, a spread of 20% of r²SCAN's value.", "directions": "No way in all three dimensions was established.", "diffusivity in the fastest direction": {"direction, in r²SCAN at 400 °C": "along [1 0 0]", "log₁₀ D, with D in m²/s": {"100 °C": {"r²SCAN": -13.8, "r²SCAN+rVV10": -13.8, "PBEsol": -12.9, "RPBE": -12.8}, "400 °C": {"r²SCAN": -11.3, "r²SCAN+rVV10": -11.3, "PBEsol": -10.7, "RPBE": -10.8}, "800 °C": {"r²SCAN": -10.3, "r²SCAN+rVV10": -10.3, "PBEsol": -9.9, "RPBE": -10.0}}, "activation energy at 400 °C, eV": {"r²SCAN": 0.38, "r²SCAN+rVV10": 0.39, "PBEsol": 0.34, "RPBE": 0.3}, "log₁₀ D₀ at 400 °C, with D₀ in m²/s": {"r²SCAN": -8.5, "r²SCAN+rVV10": -8.4, "PBEsol": -8.2, "RPBE": -8.5}}, "log₁₀ of the permeability in the fastest direction, in atoms m⁻¹ s⁻¹": {"under P₂": {"100 °C": {"r²SCAN": -3.5, "r²SCAN+rVV10": -1.4, "PBEsol": -0.7, "RPBE": -7.5}, "400 °C": {"r²SCAN": 5.5, "r²SCAN+rVV10": 6.7, "PBEsol": 7.2, "RPBE": 3.3}, "800 °C": {"r²SCAN": 9.6, "r²SCAN+rVV10": 10.4, "PBEsol": 10.7, "RPBE": 8.2}}, "under PH₃ and H₂": {"100 °C": {"r²SCAN": -9.8, "r²SCAN+rVV10": -7.8, "PBEsol": -8.3, "RPBE": -11.7}, "400 °C": {"r²SCAN": 4.5, "r²SCAN+rVV10": 5.6, "PBEsol": 5.4, "RPBE": 3.4}, "800 °C": {"r²SCAN": 11.1, "r²SCAN+rVV10": 11.8, "PBEsol": 11.7, "RPBE": 10.4}}}}, "the lowest form, in r²SCAN": {"form": "The guest is on a site of Si, 0.03 Å from its centre. Site with no atom of its own within 0.7 Å: Si (4.2 Å from the guest). An atom of Si (3.9 Å from the guest) lies off the sites, or shares one. An atom of Si (4.9 Å from the guest) lies off the sites, or shares one.", "guest's nearest atoms' distances, Å": {"Ti": [2.5, 2.5, 2.69, 2.7, 2.76], "Si": [2.54, 2.54, 2.69, 2.86, 2.89, 3.18, 3.22, 3.24, 3.24]}, "guest's Bader charge, e": -1.16, "guest's Bader volume, Å³": 17.6, "quanta of the guest's vibrations, meV": [29, 30, 39], "relaxation volume, Å³": 16.2, "strain energy of the fixed cell, eV": 0.09, "atoms around the guest (x y z from it, Å)": "Ti 1.12 -0.80 -2.08; Ti -1.16 -0.74 2.09; Si 1.24 0.58 2.14; Si -1.23 0.59 -2.14; Ti -2.36 1.28 0.02; Si -0.07 2.69 0.08; Ti 2.36 1.30 -0.06; Ti 0.01 -2.76 0.00; Si -2.44 -1.50 0.01; Si 2.47 -1.50 -0.01; Si -1.19 2.01 2.15; Si -1.22 -2.09 -2.12; Si 1.22 -2.10 2.14; Si 0.98 2.35 -2.00"}, "the highest saddle for travel along [1 0 0], in r²SCAN": {"on a hop in which": "an atom of Si moves 1.33 Å and an atom of Si moves 1.23 Å", "form": "The guest is on a site of Si, 0.29 Å from its centre. Site with no atom of its own within 0.7 Å: Si (2.7 Å from the guest). An atom of Si (2.2 Å from the guest) lies off the sites, or shares one. An atom of Si (3.9 Å from the guest) lies off the sites, or shares one.", "guest's nearest atoms' distances, Å": {"Si": [2.19, 2.41, 2.6, 2.79], "Ti": [2.5, 2.51, 2.65, 2.83, 2.84]}, "guest's Bader charge, e": -1.41, "guest's Bader volume, Å³": 17.6, "quanta of the guest's vibrations, meV": [22, 37, 49], "relaxation volume, Å³": 16.7, "strain energy of the fixed cell, eV": 0.1, "atoms around the guest (x y z from it, Å)": "Si -1.33 0.49 -1.67; Si 1.13 -0.53 2.06; Ti -1.35 0.83 1.93; Ti 2.19 -1.21 -0.17; Si -0.20 -2.58 -0.20; Ti 1.04 0.88 -2.27; Si 2.27 1.62 -0.16; Ti -2.55 -1.21 -0.20; Ti -0.19 2.83 -0.20; Si -1.38 -1.96 1.96; Si 1.03 2.20 1.96; Si 0.99 -1.95 -2.33; Si -2.72 1.68 -0.07"}, "path": {"about": "These hops can be repeated without end, with any steps between forms that differ by under 0.35 Å, which are taken to have no barrier and aren't listed. Energies here are r²SCAN's with the quicker settings, which can be 0.1 eV or more off, over form A, which is the lowest. A form with no energy wasn't fully relaxed in DFT, and its shape may be a learned potential's.", "forms": {"A": {"energy, eV": 0.0, "form": "The guest is on a site of Si, 0.03 Å from its centre. Site with no atom of its own within 0.7 Å: Si (4.2 Å from the guest). An atom of Si (3.9 Å from the guest) lies off the sites, or shares one. An atom of Si (4.9 Å from the guest) lies off the sites, or shares one.", "guest's nearest atoms' distances, Å": {"Ti": [2.5, 2.5, 2.69, 2.7, 2.76], "Si": [2.54, 2.54, 2.69, 2.86, 2.89, 3.18, 3.22, 3.24, 3.24]}}, "B": {"energy, eV": 0.0, "form": "The guest is on a site of Si, 0.0 Å from its centre. Site with no atom of its own within 0.7 Å: Si (2.7 Å from the guest). An atom of Si (3.3 Å from the guest) lies off the sites, or shares one. An atom of Si (3.3 Å from the guest) lies off the sites, or shares one.", "guest's nearest atoms' distances, Å": {"Ti": [2.51, 2.51, 2.72, 2.73, 2.73], "Si": [2.53, 2.53, 2.86, 2.86, 3.22, 3.22]}}, "C": {"energy, eV": 0.23, "form": "The guest is on a site of Si, 0.21 Å from its centre. Site with no atom of its own within 0.7 Å: Si (3.3 Å from the guest). An atom of Si (2.3 Å from the guest) lies off the sites, or shares one. An atom of Si (3.9 Å from the guest) lies off the sites, or shares one.", "guest's nearest atoms' distances, Å": {"Si": [2.33, 2.45, 2.75, 2.89, 3.01], "Ti": [2.41, 2.55, 2.61, 2.71, 2.84]}}, "D": {"energy, eV": null, "form": "The guest is on a site of Si, 0.21 Å from its centre. Site with no atom of its own within 0.7 Å: Si (3.3 Å from the guest). An atom of Si (2.3 Å from the guest) lies off the sites, or shares one. An atom of Si (3.9 Å from the guest) lies off the sites, or shares one.", "guest's nearest atoms' distances, Å": {"Si": [2.27, 2.45, 2.76, 2.88], "Ti": [2.41, 2.58, 2.59, 2.72, 2.84]}}, "E": {"energy, eV": 0.17, "form": "The guest is on a site of Si, 0.27 Å from its centre. Sites with no atom of their own within 0.7 Å: Si (2.7 Å from the guest), Si (3.4 Å from the guest). An atom of Si (2.2 Å from the guest) lies off the sites, or shares one. An atom of Si (3.6 Å from the guest) lies off the sites, or shares one. An atom of Si (3.8 Å from the guest) lies off the sites, or shares one.", "guest's nearest atoms' distances, Å": {"Si": [2.22, 2.46, 2.71, 2.86], "Ti": [2.41, 2.55, 2.56, 2.72]}}, "F": {"energy, eV": 0.14, "form": "The guest is on a site of Si, 0.34 Å from its centre. Site with no atom of its own within 0.7 Å: Si (2.8 Å from the guest). An atom of Si (2.2 Å from the guest) lies off the sites, or shares one. An atom of Si (4.0 Å from the guest) lies off the sites, or shares one.", "guest's nearest atoms' distances, Å": {"Si": [2.2, 2.44, 2.66], "Ti": [2.4, 2.54, 2.56, 2.7]}}, "G": {"energy, eV": null, "form": "The guest is on a site of Si, 0.19 Å from its centre. An atom of Si (4.3 Å from the guest) lies off the sites, or shares one.", "guest's nearest atoms' distances, Å": {"Si": [2.28, 2.44, 2.67, 2.79], "Ti": [2.47, 2.58, 2.6, 2.76, 2.81]}}, "H": {"energy, eV": null, "form": "The guest is on a site of Si, 0.55 Å from its centre. An atom of Si (2.2 Å from the guest) lies off the sites, or shares one.", "guest's nearest atoms' distances, Å": {"Si": [2.16, 2.31, 2.4], "Ti": [2.38, 2.51, 2.73, 2.77]}}, "I": {"energy, eV": null, "form": "The guest is on a site of Si, 0.6 Å from its centre. An atom of Si (2.2 Å from the guest) lies off the sites, or shares one.", "guest's nearest atoms' distances, Å": {"Si": [2.16, 2.31, 2.34], "Ti": [2.38, 2.52, 2.7]}}, "J": {"energy, eV": null, "form": "The guest is on a site of Si, 0.55 Å from its centre. Site with no atom of its own within 0.7 Å: Si (3.2 Å from the guest). An atom of Si (2.2 Å from the guest) lies off the sites, or shares one. An atom of Si (3.7 Å from the guest) lies off the sites, or shares one.", "guest's nearest atoms' distances, Å": {"Si": [2.17, 2.31, 2.37], "Ti": [2.38, 2.53, 2.72, 2.72]}}, "K": {"energy, eV": 0.24, "form": "The guest is on a site of Si, 0.44 Å from its centre. Site with no atom of its own within 0.7 Å: Si (3.2 Å from the guest). An atom of Si (2.2 Å from the guest) lies off the sites, or shares one. An atom of Si (3.7 Å from the guest) lies off the sites, or shares one.", "guest's nearest atoms' distances, Å": {"Si": [2.19, 2.34, 2.42], "Ti": [2.41, 2.53, 2.65, 2.78]}}, "L": {"energy, eV": 0.29, "form": "The guest lies 1.37 Å from the nearest site, which is one of Si. Site with no atom of its own within 0.7 Å: Si (1.4 Å from the guest). An atom of Si (2.3 Å from the guest) lies off the sites, or shares one.", "guest's nearest atoms' distances, Å": {"Si": [2.21, 2.24, 2.25, 2.36], "Ti": [2.45, 2.59, 2.59, 2.81]}}, "M": {"energy, eV": 0.29, "form": "The guest lies 1.69 Å from the nearest site, which is one of Si.", "guest's nearest atoms' distances, Å": {"Si": [2.21, 2.21, 2.22, 2.22], "Ti": [2.56, 2.56, 2.57, 2.57]}}}, "hops": [{"from": "B", "to": "A", "in which": "an atom of Si moves 1.58 Å, an atom of Si moves 1.47 Å, an atom of Si moves 1.16 Å and an atom of Si moves 1.1 Å", "top, eV": 0.4}, {"from": "A", "to": "C", "in which": "an atom of Si moves 1.26 Å and an atom of Si moves 1.04 Å", "top, eV": 0.27}, {"from": "D", "to": "E", "top, eV": null, "note": "No saddle was shown to join these forms. The path is a learned potential's or a straight one, which DFT checked only by single points."}, {"from": "E", "to": "F", "top, eV": null, "note": "No saddle was shown to join these forms. The path is a learned potential's or a straight one, which DFT checked only by single points."}, {"from": "F", "to": "G", "top, eV": null, "note": "No saddle was shown to join these forms. The path is a learned potential's or a straight one, which DFT checked only by single points."}, {"from": "G", "to": "H", "in which": "an atom of Si moves 1.33 Å and an atom of Si moves 1.23 Å", "top, eV": 0.47}, {"from": "I", "to": "J", "top, eV": null, "note": "No saddle was shown to join these forms. The path is a learned potential's or a straight one, which DFT checked only by single points."}, {"from": "K", "to": "L", "in which": "the guest moves 1.31 Å", "top, eV": 0.33}, {"from": "L", "to": "M", "in which": "an atom of Si moves 0.8 Å", "top, eV": 0.32}, {"from": "M", "to": "L", "in which": "an atom of Si moves 0.8 Å", "top, eV": 0.32}, {"from": "L", "to": "K", "in which": "the guest moves 1.31 Å", "top, eV": 0.33}, {"from": "J", "to": "I", "top, eV": null, "note": "No saddle was shown to join these forms. The path is a learned potential's or a straight one, which DFT checked only by single points."}, {"from": "H", "to": "G", "in which": "an atom of Si moves 1.33 Å and an atom of Si moves 1.23 Å", "top, eV": 0.47}, {"from": "G", "to": "F", "top, eV": null, "note": "No saddle was shown to join these forms. The path is a learned potential's or a straight one, which DFT checked only by single points."}, {"from": "F", "to": "E", "top, eV": null, "note": "No saddle was shown to join these forms. The path is a learned potential's or a straight one, which DFT checked only by single points."}, {"from": "E", "to": "D", "top, eV": null, "note": "No saddle was shown to join these forms. The path is a learned potential's or a straight one, which DFT checked only by single points."}, {"from": "C", "to": "A", "in which": "an atom of Si moves 1.26 Å and an atom of Si moves 1.04 Å", "top, eV": 0.27}, {"from": "A", "to": "B", "in which": "an atom of Si moves 1.58 Å, an atom of Si moves 1.47 Å, an atom of Si moves 1.16 Å and an atom of Si moves 1.1 Å", "top, eV": 0.4}]}, "notes_on_the_results": {"doubts": ["In the lowest interstitial at least one of the host's atoms has left its own site, which may take a high barrier. The values assume that such an atom stays near, though it may go off altogether and leave the guest with a vacancy. By the quicker settings, the guest in the undisturbed crystal lies about 0.3 eV higher, and would have a higher solution energy, a stronger binding to vacancies and perhaps a lower barrier, by up to that much.", "At a limiting saddle it's mostly the host's atoms that move, so its prefactor assumes a quantum of 20 meV for them.", "A hop on the path lies only a little under the highest by a single point, and its saddle wasn't converged, so that barrier might be higher."]}, "run_times": ["a perfect crystal, relaxed in r²SCAN in VASP, 4 runs (2 to 6 atoms): 74 to 2,178 s each on 32 vCPUs (AMD EPYC, Intel Xeon).", "a perfect crystal, relaxed in PBEsol in VASP, 3 runs (2 to 6 atoms): 35 to 829 s each on 32 vCPUs (AMD EPYC).", "a perfect crystal, relaxed in RPBE in VASP, 3 runs (2 to 6 atoms): 33 to 1,400 s each on 32 vCPUs (AMD EPYC, Intel Xeon).", "a perfect crystal, relaxed in r²SCAN+rVV10 in VASP, 3 runs (2 to 6 atoms): 77 to 1,338 s each on 32 vCPUs (AMD EPYC).", "a reference gas, relaxed in r²SCAN in VASP, with its vibrations, 3 runs (2 to 4 atoms): 186 to 377 s each on 16 vCPUs (AMD EPYC).", "a reference gas, relaxed in PBEsol in VASP, with its vibrations, 3 runs (2 to 4 atoms): 65 to 195 s each on 16 vCPUs (AMD EPYC, Intel Xeon).", "a reference gas, relaxed in RPBE in VASP, with its vibrations, 3 runs (2 to 4 atoms): 90 to 153 s each on 16 vCPUs (AMD EPYC).", "a reference gas, relaxed in r²SCAN+rVV10 in VASP, with its vibrations, 3 runs (2 to 4 atoms): 446 to 859 s each on 16 vCPUs (AMD EPYC).", "single points in r²SCAN and r²SCAN+rVV10 in VASP, with Bader charges by critic2, and r²SCAN's levels on the fine mesh, 10 runs (96 to 97 atoms): 1,942 to 5,179 s each on 32 vCPUs (AMD EPYC, Intel Xeon).", "a PBEsol single point in VASP, on the coarse mesh, 10 runs (96 to 97 atoms): 346 to 573 s each on 16 vCPUs (AMD EPYC, Intel Xeon).", "a RPBE single point in VASP, on the coarse mesh, 10 runs (96 to 97 atoms): 351 to 614 s each on 16 vCPUs (AMD EPYC, Intel Xeon).", "a search for forms and paths with the learned potential PET-OMat-S 1.0, which only proposes structures (97 atoms): 1,003 s on 8 vCPUs (AMD EPYC).", "a search for forms and paths with the learned potential PET-MAD-S 1.6, which only proposes structures (97 atoms): 968 s on 8 vCPUs (Intel Xeon).", "the choice of the next runs, with any further paths from the learned potential PET-OMat-S 1.0, 33 runs: 2 to 50 s each on 4 vCPUs (AMD EPYC, Intel Xeon).", "a r²SCAN single point in VASP, to screen a proposed structure, 126 runs (97 atoms): 261 to 681 s each on 16 vCPUs (AMD EPYC, Intel Xeon).", "a r²SCAN relaxation in VASP, with the guest's force constants, 14 runs (97 atoms): 954 to 3,251 s each on 32 vCPUs (AMD EPYC, Intel Xeon).", "a r²SCAN search for a saddle in VASP, with the guest's force constants and a descent to its ends, 19 runs (97 atoms): 508 to 4,372 s each on 32 vCPUs (AMD EPYC, Intel Xeon).", "a r²SCAN search for a saddle in VASP, from an elastic band, with the guest's force constants and a descent to its ends, 4 runs (97 atoms): 2,321 to 5,695 s each on 32 vCPUs (AMD EPYC).", "PBEsol single points in VASP, with and without spin, 2 runs (97 atoms): 1,005 to 1,010 s each on 16 vCPUs (AMD EPYC, Intel Xeon)."]}